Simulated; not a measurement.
{"formula": "KOs2O8", "space_group": "P-1", "property": "plasma frequency and Fermi velocity", "method": {"name": "r²SCAN+rVV10", "program": "The DFT code and BoltzTraP2 26.3.1", "known_error": "In our tests on 28 metals, its plasma frequencies missed the measured ones by 13% in the median and were mostly too high, most of all in the magnets Fe and FeSn, at 1.7 and 2.6 times the measured."}, "notes": ["BoltzTraP2 interpolated the bands from 1822 irreducible k-points. The sums over the Fermi surface are at 300 K, without spin–orbit coupling. The plasma frequency is Drude's, unscreened. All electrons are taken to have one mean free path λ, which isn't calculated. Correlations that make electrons heavier are left out.", "These are the figures of the magnetic order that is given, and can change much with that order.", "The remaining notes are on the crystal's structure and ground state.", "Without a U, r²SCAN+rVV10 can turn an insulating oxide or halide with moments into a metal.", "r²SCAN+rVV10 can give a metal moments that are too large, or that the real one lacks, and can choose the wrong order."], "caution": "The crystal's structure or ground state is in some doubt; see the notes after the results.", "structure": {"cell": {"a": 4.884, "b": 5.61, "c": 7.073, "alpha": 111.22, "beta": 106.8, "gamma": 91.1}, "sites": [["K", "1a", 0, 0, 0], ["Os", "2i", 0.4203, 0.3326, 0.6894], ["O", "2i", 0.2135, 0.6762, 0.243], ["O", "2i", 0.2709, 0.2921, 0.4257], ["O", "2i", 0.2733, 0.0718, 0.7169], ["O", "2i", 0.3615, 0.6278, 0.8512]], "relaxed_in": "r²SCAN+rVV10", "starting_structure": "a guess, made by putting other elements into another crystal's structure, and relaxing or resizing it with learned potentials"}, "values": {"plasma_frequency_eV": 0.58, "rms_fermi_velocity_1e5_m_per_s": 0.78, "resistivity_times_mean_free_path_1e-16_ohm_m2": 124, "lowest_plasma_frequency_eV": 0.47, "highest_plasma_frequency_eV": 0.65, "resistivity_times_mean_free_path_along_best_axis_1e-16_ohm_m2": 104, "resistivity_times_mean_free_path_along_worst_axis_1e-16_ohm_m2": 181, "spin_polarisation_of_current_percent": 100}, "ground_state": {"method": "r²SCAN+rVV10", "program": "dft", "energy_above_hull_meV_per_atom": 13, "magnetic_order": "ferromagnetic", "kind_of_order_is_decided_in_this_method": false}, "notes_on_the_results": {"notes": ["The plasma frequency is 0.65 eV at 9° from [10−1], 0.59 at 14° from the normal to the ac plane and 0.47 at 20° from the normal to the bc plane, with a root mean square of 0.58.", "The resistivity times λ is 104 × 10⁻¹⁶ Ω m² at 4° from [10−1], 110 at 14° from the normal to the ac plane and 181 at 25° from the normal to the bc plane, with a harmonic mean of 124.", "The mean plasma frequency is 0.58 eV for the majority spin and 0.01 eV for the minority spin, which add in squares. In these sums the two spins have 0.32 and 0.00 states per eV and atom. With one relaxation time, the current's spin polarisation is 100%, in favour of the majority spin.", "The remaining notes are on the crystal's structure and ground state.", "The crystal's relaxation began in space group P1 with 11 atoms in the primitive cell, and ended within 0.03 Å of the higher symmetry of space group P-1.", "The crystal's strongest bonds, judged by their lengths, formed layers before its relaxation, and now form a three-dimensional network.", "The magnetic order is undecided, since the lowest states are too close to rank with confidence.", "The ground state's Fermi level lies about 0.4 eV above a gap of about 3.0 eV, with 1 electron between them for every 11 atoms."]}, "run_times": {"this_property": ["r²SCAN+rVV10 single point with band energies, 6 runs (11 atoms, 588 k-points, spin-polarised): from 29 s (bands at 235 k-points) to 1.7 min (bands at 911 k-points) on 16 vCPUs, summing to 7.3 min.", "BoltzTraP2, band interpolation and Boltzmann transport, 3 runs (11 atoms, 6 bands): from 3 s (235 irreducible k-points) to 12 s (1,822 irreducible k-points) on 4 vCPUs (AMD EPYC), summing to 18 s.", "Together these used 2.0 vCPU-hours."]}}